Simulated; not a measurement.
{"formula": "Fr4RhO5", "space_group": "I4", "property": "magnetic ground state among collinear orders", "method": {"name": "r²SCAN", "program": "dft", "known_error": "On insulators without a U in our tests, it told rightly whether a magnet has a net moment or is an antiferromagnet in 124 of 135, missed measured ordered moments by 0.4 μB on average, and gave an order to 9 of 22 that really have none."}, "notes": ["The moments are spins alone, and a site's is that within a sphere whose radius is about 0.4 of its atom's shortest bond. That holds only a third to three quarters of a 4d or 5d ion's spin.", "A label such as O1 counts that element's sites, in the structure's order.", "The values with spin–orbit coupling rest on a further run, with no atom moved and the spins started along c. All the others leave it out.", "Nearly all the compounds of Fr from which the hull is built are copies of like elements' compounds, so a missing competing phase is likelier than usual.", "The magnetic orders were compared without spin–orbit coupling, which is strong on Rh, and can change which is lowest."], "caution": "Some of these results are doubtful; see the notes after them.", "values": {"magnetic_order": "antiferromagnetic", "kind_of_order_is_decided_in_this_method": true, "net_moment_μB_per_formula_unit": 0.0, "site_moments_μB": {"Rh": [1.11, -1.11], "O1": [0.2, -0.2], "O2": [0.27, -0.27]}, "with_spin_orbit": {"sizes_of_spin_moments_μB": {"Rh": 1.1, "O": 0.26}}, "without_it_on_the_same_k_points": {"sizes_of_spin_moments_μB": {"Rh": 1.11, "O": 0.26}}, "list_of_orders": [{"order": "the ground state's order (spins opposed in none of the Rh–Rh pairs at 6.00 Å and all at 7.06 Å)", "energy_meV_per_magnetic_atom": -5.7}, {"order": "spins opposed in none of the Rh–Rh pairs at 6.00 Å and half at 7.06 Å", "energy_meV_per_magnetic_atom": -3.6}, {"order": "spins opposed in all of the Rh–Rh pairs at 6.00 Å and half at 7.06 Å", "energy_meV_per_magnetic_atom": -3.1}, {"order": "parallel spins", "energy_meV_per_magnetic_atom": 0}]}, "structure": {"cell": {"a": 9.033, "c": 6.003}, "sites": [["Fr", "8c", 0.1073, 0.2989, 0], ["Rh", "2a", 0, 0, 0.4512], ["O", "2a", 0, 0, 0.1456], ["O", "8c", 0.068, 0.198, 0.5014]], "relaxed_in": "r²SCAN", "starting_structure": "a guess, made by putting other elements into another crystal's structure, with its cell estimated from like compounds, by learned potentials and a fit to DFT's volumes"}, "ground_state": {"method": "r²SCAN", "program": "dft", "energy_above_hull_meV_per_atom": 14}, "notes_on_the_results": {"notes": ["By their coarse meshes of k-points, the list's energies can be several meV off.", "Spins are parallel out to 6.00 Å, and opposed in all of the Rh–Rh pairs at 7.06 Å and in none at 9.03 Å. The spins form alternating (100) layers, 4.5 Å apart. With its spins parallel, the net moment is 3.00 μB per formula unit, which counts the spin outside the spheres too.", "This is the lowest state found from five collinear starts. The list's distances and energies, per Rh, are from rougher runs with fewer k-points, on the structure relaxed from parallel spins. With the full k-points, and relaxed only where that promised a gain, this state lies 5.6 meV per Rh below parallel spins. Relaxing this order promised next to no gain, so its structure is the one to which the parallel start relaxed. The list leaves out the state without moments, which lies at +835.", "Without a U, the gap in r²SCAN of a compound with moments on an open d shell can be several times too narrow."]}}